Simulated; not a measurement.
{"property": "how strain changes a hop's barrier", "host": "wurtzite ZnO", "formula": "ZnO", "defect": "Sn on a site of Zn paired with a vacancy of Zn", "symbol": "Sn_Zn–v_Zn", "charges": [0], "method": "Plane-wave PAW DFT, as the runs below name it.", "no_result": "The saddle search stopped at step 5 on a point that it couldn't confirm as either a saddle or a minimum.", "run_times": ["r²SCAN relaxation and search for lower states of the perfect supercell, in the DFT code (140 atoms): 112 s on 8 vCPUs (AMD EPYC).", "r²SCAN relaxation and search for lower states, in the DFT code (139 atoms): 106 s on 8 vCPUs (AMD EPYC).", "r²SCAN relaxations and searches for lower states under strain of the perfect supercell, in the DFT code, 4 runs (140 atoms): 156 to 310 s each on 8 vCPUs (AMD EPYC).", "r²SCAN relaxations and searches for lower states under strain, in the DFT code (139 atoms): 763 s on 8 vCPUs (AMD EPYC).", "r²SCAN saddle search and search for lower states, in the DFT code, 2 runs: 291 to 314 s each on 8 vCPUs (AMD EPYC)."]}